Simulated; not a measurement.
{"material": "Pm-3m CoAl(110) on P-31m Li₂ZrF₆(10-10)", "family": "metals on semiconductors and insulators", "design": {"substrate": "Li2ZrF6", "film": "CoAl", "fit": 1}, "method": "One abrupt interface between two stoichiometric slabs in vacuum, at 0 K, with the film strained to the substrate. Each crystal was relaxed beforehand in r²SCAN+rVV10 in VASP. The learned potential PET-MAD ranked its faces and endings, and with D3 chose the arrangement, and but for a ferromagnet set the film's thinning and inner displacements and each slab's far face, which DFT holds as they are. r²SCAN+rVV10 in our DFT code (PAW, 480 eV, dipole correction) relaxed up to 6 Å on each side of the interface, and the same atoms of each slab alone, for up to three pairs of endings. The values are those of the pair with the highest work of separation less what its two cuts cost in the potential. Band edges are those of the unstrained bulk crystals in HSE06, plus any spin–orbit shift from r²SCAN in VASP, lined up by the atoms' potentials in each slab's middle, and followed to the interface along any field there.", "check_against_measurements": {"summary": "The barriers were compared with published measurements on 249 pairs, whatever face was measured and with a pair's two barriers related by its measured gap, and were 0.45 eV off for electrons and 0.53 for holes (root mean square), with the largest misses on wide gaps. Their differences between two substrates under one metal beat predicting none, though for electrons only narrowly without the gaps of over 5 eV, but those between two metals on one substrate didn't: they were 0.44 eV off against 0.38, though 70% of those measured at 0.2 eV or more had the right sign. The works were compared with those of 62 pairs, mostly from liquid drops on ceramics or glass and then raised by 28% (the median by which the solid metals' calculated surface energies exceed their liquids' measured surface tensions), and were 0.76 J/m² too high on average, most of all on nitrides, SiC and diamond, and their differences were worse than predicting none (1.04 against 0.54 J/m²). The dipole is unchecked. Where two metals' barriers were calculated to differ by 0.65 eV or more, the measured difference was typically a third of that, so a ranking of metals is the calculation's, and may not hold in real contacts. The 25 electron barriers that were calculated at 0.6 eV or less, with 1.5 eV or more for holes, were 0.5 eV too low on average. About a fifth of the library was added after this comparison: most of its magnets, ordered alloys and semimetals, every crystal of over 24 atoms, and those with Pr, Nd or a noble gas. Eleven electron barriers with those metals, seven of them Cr's, were then 0.77 eV off, or 0.43 without Cr on BN, which was 2.2 eV too low. Three more were stopped unfinished.", "properties": {"electron barrier": {"bar": "missed, with an error in a change of substrate of 0.63 eV, against a bar of 0.40 and 1.31 for predicting no change", "least_change_taken_as_resolved": "0.65 eV"}, "hole barrier": {"bar": "missed, with an error in a change of substrate of 0.80 eV, against a bar of 0.40 and 1.71 for predicting no change", "least_change_taken_as_resolved": "0.8 eV"}}, "failed": {"a barrier's change between two metals on one substrate": "an error of 0.44 eV, against a bar of 0.40 and 0.38 for predicting no change", "work of separation": "an error in a change of 1.04 J/m², against a bar of 0.45 and 0.54 for predicting no change"}}, "known_limit": "Against measurements of liquid metals on crystals with a gap, this method's works of separation did worse than predicting no change. They are those of ideal, clean faces, and can be many times the measured ones, above all on diamond, SiC and nitrides.", "warnings": ["Nothing tests whether the two crystals would react, or whether this interface could be grown. Other faces, endings or oxygen contents can give very different values."], "substrate": {"formula": "Li2ZrF6", "space_group": "P-31m", "lattice_lengths_A": [4.905, 4.905, 4.611], "face": "(10-10)", "cells_in_the_ending": 1, "outer_planes_before_relaxing": "LiF₂, ZrF₂ at 1.4 Å, LiF₂ at 2.8 Å", "hse06_gap_eV": 8.98, "spin_orbit_coupling_included": true, "bare_ionisation_energy_eV": 10.41, "bare_electron_affinity_eV": 1.42}, "film": {"formula": "CoAl", "space_group": "Pm-3m", "lattice_lengths_A": [2.817, 2.817, 2.817], "face": "(110)", "cells_in_the_ending": 1, "outer_planes_before_relaxing": "CoAl, CoAl at 2.0 Å", "bare_work_function_eV": 5.01}, "fit": "6 cells of CoAl(110) on 3 of Li₂ZrF₆(10-10), with [1-11] along [1-210], in 67.8 Å² and 207 atoms; the film is strained by +0.5% and +0.2% in the plane and +0.0% along its normal", "values": {"electron_barrier_eV": 2.9, "hole_barrier_eV": 6.08, "work_of_separation_J_per_m2": 0.3, "shortest_distance_across_A": 2.66, "interface_dipole_eV": 0.68}, "standard_errors": {}, "definitions": {"electron_barrier_eV": "The substrate's conduction edge less the Fermi level.", "hole_barrier_eV": "The Fermi level less the substrate's valence edge.", "work_of_separation_J_per_m2": "The energy to part the interface into two relaxed slabs, with the film still strained.", "shortest_distance_across_A": "The shortest distance between an atom of the substrate and one of the film.", "interface_dipole_eV": "How far joining raises the film's levels against the substrate's, from where a common vacuum level puts them."}, "search": ["the learned potential PET-MAD, with D3's dispersion, relaxed 32 placings, and has a work of separation of 0.50 J/m² for this one", "Li₂ZrF₆ ends, before relaxing and in one cell of its face, in LiF₂, ZrF₂ at 1.4 Å, LiF₂ at 2.8 Å", "CoAl ends, before relaxing and in one cell of its face, in CoAl, CoAl at 2.0 Å"], "other_endings": [], "bonding": "shortest distance across 2.66 Å (Al–F, the film's atom first); contacts within 1.17 times their covalent radii and 0.7 Å of both atoms' shortest: none", "structure": {"cell_A": [[0.0, 4.905, 0.0], [-13.832, 0.0, 0.0], [0.0, 0.0, 46.08]], "symbols": "F F Li Zr F F Li F F F F Li Zr F F Li F F F F Li Zr F F Li F F F F Li Zr F F Li F F F F Li Zr F F Li F F F F Li Zr F F Li F F F F Li Zr F F Li F F F F Li Zr F F Li F F F F Li Zr F F Li F F F F Li Zr F F Li F F F F Li Zr F F Li F F F F Li Zr F F Li F F F F Li Zr F F Li F F F F Li Zr F F Li F F F F Li Zr F F Li F F Co Al Co Al Co Al Co Al Co Al Co Al Co Al Co Al Co Al Co Al Co Al Co Al Co Al Co Al Co Al Co Al Co Al Co Al Co Al Co Al Co Al Co Al Co Al Co Al Co Al Co Al Co Al Co Al Co Al Co Al Co Al Co Al Co Al Co Al Co Al Co Al", "substrate_atoms": 135, "positions_from_the_learned_potential_A": [[-8.0, 0.96, 6.88], [-5.84, 3.94, 6.88], [-9.22, 2.46, 7.05], [-6.92, 0.0, 8.28], [-5.68, 1.6, 8.3], [-8.15, 3.3, 8.31], [-9.22, 2.46, 9.77], [-5.74, 4.09, 9.72], [-8.1, 0.81, 9.72], [-8.1, 3.27, 11.16], [-5.73, 1.64, 11.16], [-9.22, 4.91, 11.16], [-6.92, 2.45, 12.59], [-5.73, 4.09, 12.59], [-8.11, 0.82, 12.59], [-9.22, 0.0, 14.01], [-5.73, 1.63, 14.01], [-8.11, 3.27, 14.01], [-8.11, 0.82, 15.42], [-5.73, 4.09, 15.42], [-9.22, 2.45, 15.42], [-6.92, 4.91, 16.84], [-5.73, 1.64, 16.84], [-8.11, 3.27, 16.84], [-9.22, 2.45, 18.25], [-5.73, 4.09, 18.25], [-8.11, 0.82, 18.25], [-8.11, 3.27, 19.67], [-5.73, 1.63, 19.67], [-9.22, 4.91, 19.67], [-6.92, 2.45, 21.09], [-5.73, 4.09, 21.09], [-8.11, 0.82, 21.09], [-9.23, 0.01, 22.46], [-5.74, 1.64, 22.54], [-8.09, 3.27, 22.53], [-8.13, 0.84, 23.93], [-5.7, 4.12, 23.97], [-9.22, 2.45, 23.9], [-6.92, 0.06, 25.33], [-5.69, 1.67, 25.4], [-8.12, 3.34, 25.4], [-9.2, 2.46, 26.76], [-5.81, 4.12, 26.8], [-8.01, 0.95, 26.77], [-3.39, 0.96, 6.88], [-1.23, 3.94, 6.88], [-4.61, 2.46, 7.05], [-2.31, 0.0, 8.28], [-1.07, 1.6, 8.3], [-3.54, 3.3, 8.31], [-4.61, 2.46, 9.77], [-1.13, 4.09, 9.72], [-3.49, 0.81, 9.72], [-3.49, 3.27, 11.16], [-1.12, 1.64, 11.16], [-4.61, 4.91, 11.16], [-2.31, 2.45, 12.59], [-1.11, 4.09, 12.59], [-3.5, 0.82, 12.59], [-4.61, 0.0, 14.01], [-1.11, 1.63, 14.01], [-3.5, 3.27, 14.01], [-3.5, 0.82, 15.42], [-1.11, 4.09, 15.42], [-4.61, 2.45, 15.42], [-2.31, 4.91, 16.84], [-1.11, 1.64, 16.84], [-3.5, 3.27, 16.84], [-4.61, 2.45, 18.25], [-1.11, 4.09, 18.25], [-3.5, 0.82, 18.25], [-3.5, 3.27, 19.67], [-1.11, 1.63, 19.67], [-4.61, 4.91, 19.67], [-2.31, 2.45, 21.09], [-1.11, 4.09, 21.09], [-3.5, 0.82, 21.09], [-4.63, 0.01, 22.45], [-1.14, 1.63, 22.55], [-3.47, 3.28, 22.55], [-3.51, 0.85, 23.97], [-1.09, 4.07, 23.99], [-4.64, 2.48, 23.88], [-2.31, 0.02, 25.31], [-1.11, 1.63, 25.42], [-3.49, 3.3, 25.41], [-4.61, 2.57, 26.69], [-1.23, 4.09, 26.87], [-3.39, 0.89, 26.84], [-12.61, 0.96, 6.88], [-10.45, 3.94, 6.88], [-0.0, 2.46, 7.05], [-11.53, 0.0, 8.28], [-10.29, 1.6, 8.3], [-12.76, 3.3, 8.31], [-0.0, 2.46, 9.77], [-10.35, 4.09, 9.72], [-12.71, 0.81, 9.72], [-12.71, 3.27, 11.16], [-10.34, 1.64, 11.16], [-0.0, 4.91, 11.16], [-11.53, 2.45, 12.59], [-10.34, 4.09, 12.59], [-12.72, 0.82, 12.59], [0.0, 0.0, 14.01], [-10.34, 1.63, 14.01], [-12.72, 3.27, 14.01], [-12.72, 0.82, 15.42], [-10.34, 4.09, 15.42], [0.0, 2.45, 15.42], [-11.53, 4.91, 16.84], [-10.34, 1.64, 16.84], [-12.72, 3.27, 16.84], [0.0, 2.45, 18.25], [-10.34, 4.09, 18.25], [-12.72, 0.82, 18.25], [-12.72, 3.27, 19.67], [-10.34, 1.63, 19.67], [0.0, 4.91, 19.67], [-11.53, 2.45, 21.09], [-10.34, 4.09, 21.09], [-12.72, 0.82, 21.09], [-13.81, 4.9, 22.45], [-10.37, 1.63, 22.54], [-12.71, 3.26, 22.55], [-12.74, 0.78, 24.01], [-10.33, 4.05, 23.96], [-13.8, 2.43, 23.9], [-11.51, 4.84, 25.37], [-10.32, 1.57, 25.44], [-12.75, 3.23, 25.45], [-0.0, 2.31, 26.73], [-10.42, 3.94, 26.82], [-12.62, 0.76, 26.86], [-11.52, 1.72, 39.04], [-13.83, 0.91, 39.2], [-12.68, 0.08, 37.11], [-12.68, 2.54, 37.16], [-11.52, 1.72, 35.16], [-13.83, 0.9, 35.17], [-12.67, 0.1, 33.18], [-12.68, 2.55, 33.18], [-11.52, 1.74, 31.24], [-13.83, 0.9, 31.2], [-12.7, 0.09, 29.25], [-12.69, 2.56, 29.25], [-13.83, 3.36, 39.04], [-2.3, 2.54, 39.2], [-1.15, 1.72, 37.11], [-1.15, 4.17, 37.16], [-13.83, 3.35, 35.16], [-2.3, 2.54, 35.17], [-1.15, 1.73, 33.18], [-1.16, 4.18, 33.17], [-0.0, 3.38, 31.22], [-2.3, 2.54, 31.19], [-1.12, 1.72, 29.34], [-1.18, 4.15, 28.96], [-4.6, 1.72, 39.04], [-6.91, 0.91, 39.2], [-5.76, 0.08, 37.11], [-5.76, 2.54, 37.16], [-4.61, 1.72, 35.16], [-6.91, 0.9, 35.17], [-5.76, 0.07, 33.19], [-5.76, 2.52, 33.18], [-4.6, 1.69, 31.23], [-6.91, 0.89, 31.19], [-5.73, 0.09, 29.28], [-5.75, 2.52, 29.25], [-2.3, 0.09, 39.04], [-4.61, 4.18, 39.2], [-3.46, 3.35, 37.11], [-3.46, 0.9, 37.16], [-2.3, 0.08, 35.16], [-4.61, 4.17, 35.17], [-3.46, 3.34, 33.19], [-3.45, 0.89, 33.17], [-2.3, 0.08, 31.19], [-4.61, 4.17, 31.2], [-3.48, 3.35, 29.34], [-3.42, 0.92, 28.99], [-6.91, 3.36, 39.04], [-9.22, 2.54, 39.2], [-8.07, 1.72, 37.11], [-8.07, 4.17, 37.16], [-6.91, 3.35, 35.16], [-9.22, 2.54, 35.17], [-8.07, 1.72, 33.18], [-8.07, 4.17, 33.19], [-6.92, 3.34, 31.24], [-9.22, 2.54, 31.18], [-8.05, 1.72, 29.26], [-8.06, 4.16, 29.23], [-9.21, 0.09, 39.04], [-11.52, 4.18, 39.2], [-10.37, 3.35, 37.11], [-10.37, 0.9, 37.16], [-9.22, 0.08, 35.16], [-11.52, 4.17, 35.17], [-10.37, 3.36, 33.18], [-10.37, 0.91, 33.19], [-9.22, 0.08, 31.23], [-11.53, 4.19, 31.18], [-10.38, 3.36, 29.23], [-10.37, 0.92, 29.24]], "relaxed_positions_A": [[-8.0, 0.96, 6.88], [-5.84, 3.94, 6.88], [-9.22, 2.46, 7.05], [-6.92, 0.0, 8.28], [-5.68, 1.6, 8.3], [-8.15, 3.3, 8.31], [-9.22, 2.46, 9.77], [-5.74, 4.09, 9.72], [-8.1, 0.81, 9.72], [-8.1, 3.27, 11.16], [-5.73, 1.64, 11.16], [-9.22, 4.91, 11.16], [-6.92, 2.45, 12.59], [-5.73, 4.09, 12.59], [-8.11, 0.82, 12.59], [-9.22, 0.0, 14.01], [-5.73, 1.63, 14.01], [-8.11, 3.27, 14.01], [-8.11, 0.82, 15.42], [-5.73, 4.09, 15.42], [-9.22, 2.45, 15.42], [-6.92, 4.91, 16.84], [-5.73, 1.64, 16.84], [-8.11, 3.27, 16.84], [-9.22, 2.45, 18.25], [-5.73, 4.09, 18.25], [-8.11, 0.82, 18.25], [-8.11, 3.27, 19.67], [-5.73, 1.63, 19.67], [-9.22, 4.91, 19.67], [-6.92, 2.45, 21.09], [-5.73, 4.09, 21.09], [-8.11, 0.82, 21.09], [-9.22, -0.0, 22.51], [-5.72, 1.64, 22.5], [-8.1, 3.27, 22.5], [-8.1, 0.82, 23.91], [-5.73, 4.09, 23.91], [-9.22, 2.45, 23.92], [-6.92, 0.01, 25.34], [-5.68, 1.62, 25.35], [-8.14, 3.31, 25.36], [-9.21, 2.46, 26.69], [-5.81, 3.99, 26.73], [-8.02, 0.94, 26.73], [-3.39, 0.96, 6.88], [-1.23, 3.94, 6.88], [-4.61, 2.46, 7.05], [-2.31, 0.0, 8.28], [-1.07, 1.6, 8.3], [-3.54, 3.3, 8.31], [-4.61, 2.46, 9.77], [-1.13, 4.09, 9.72], [-3.49, 0.81, 9.72], [-3.49, 3.27, 11.16], [-1.12, 1.64, 11.16], [-4.61, 4.91, 11.16], [-2.31, 2.45, 12.59], [-1.11, 4.09, 12.59], [-3.5, 0.82, 12.59], [-4.61, 0.0, 14.01], [-1.11, 1.63, 14.01], [-3.5, 3.27, 14.01], [-3.5, 0.82, 15.42], [-1.11, 4.09, 15.42], [-4.61, 2.45, 15.42], [-2.31, 4.91, 16.84], [-1.11, 1.64, 16.84], [-3.5, 3.27, 16.84], [-4.61, 2.45, 18.25], [-1.11, 4.09, 18.25], [-3.5, 0.82, 18.25], [-3.5, 3.27, 19.67], [-1.11, 1.63, 19.67], [-4.61, 4.91, 19.67], [-2.31, 2.45, 21.09], [-1.11, 4.09, 21.09], [-3.5, 0.82, 21.09], [-4.61, 0.0, 22.51], [-1.12, 1.64, 22.5], [-3.49, 3.27, 22.5], [-3.49, 0.82, 23.92], [-1.12, 4.09, 23.93], [-4.62, 2.46, 23.9], [-2.31, 0.0, 25.35], [-1.1, 1.62, 25.35], [-3.51, 3.29, 25.34], [-4.59, 2.48, 26.64], [-1.2, 4.01, 26.77], [-3.41, 0.92, 26.77], [-12.61, 0.96, 6.88], [-10.45, 3.94, 6.88], [-0.0, 2.46, 7.05], [-11.53, 0.0, 8.28], [-10.29, 1.6, 8.3], [-12.76, 3.3, 8.31], [-0.0, 2.46, 9.77], [-10.35, 4.09, 9.72], [-12.71, 0.81, 9.72], [-12.71, 3.27, 11.16], [-10.34, 1.64, 11.16], [-0.0, 4.91, 11.16], [-11.53, 2.45, 12.59], [-10.34, 4.09, 12.59], [-12.72, 0.82, 12.59], [0.0, 0.0, 14.01], [-10.34, 1.63, 14.01], [-12.72, 3.27, 14.01], [-12.72, 0.82, 15.42], [-10.34, 4.09, 15.42], [0.0, 2.45, 15.42], [-11.53, 4.91, 16.84], [-10.34, 1.64, 16.84], [-12.72, 3.27, 16.84], [0.0, 2.45, 18.25], [-10.34, 4.09, 18.25], [-12.72, 0.82, 18.25], [-12.72, 3.27, 19.67], [-10.34, 1.63, 19.67], [0.0, 4.91, 19.67], [-11.53, 2.45, 21.09], [-10.34, 4.09, 21.09], [-12.72, 0.82, 21.09], [-13.82, 4.91, 22.51], [-10.34, 1.64, 22.5], [-12.72, 3.27, 22.5], [-12.71, 0.81, 23.92], [-10.35, 4.08, 23.91], [-13.82, 2.45, 23.9], [-11.52, 4.89, 25.36], [-10.3, 1.6, 25.37], [-12.76, 3.29, 25.37], [-0.03, 2.42, 26.66], [-10.42, 3.97, 26.75], [-12.63, 0.91, 26.74], [-11.52, 1.72, 39.45], [-13.83, 0.91, 39.6], [-12.68, 0.08, 37.52], [-12.68, 2.54, 37.56], [-11.52, 1.72, 35.56], [-13.83, 0.9, 35.57], [-12.68, 0.09, 33.58], [-12.68, 2.54, 33.57], [-11.53, 1.73, 31.61], [-13.84, 0.91, 31.58], [-12.7, 0.1, 29.66], [-12.69, 2.56, 29.56], [-13.83, 3.36, 39.45], [-2.3, 2.54, 39.6], [-1.15, 1.72, 37.52], [-1.15, 4.17, 37.56], [-13.83, 3.35, 35.56], [-2.3, 2.54, 35.57], [-1.15, 1.72, 33.58], [-1.16, 4.18, 33.57], [-0.0, 3.37, 31.61], [-2.3, 2.54, 31.58], [-1.15, 1.72, 29.69], [-1.17, 4.17, 29.43], [-4.61, 1.72, 39.45], [-6.91, 0.91, 39.6], [-5.76, 0.08, 37.52], [-5.76, 2.54, 37.56], [-4.61, 1.72, 35.56], [-6.92, 0.9, 35.57], [-5.76, 0.08, 33.58], [-5.76, 2.53, 33.57], [-4.6, 1.7, 31.61], [-6.91, 0.89, 31.57], [-5.75, 0.08, 29.67], [-5.75, 2.52, 29.55], [-2.3, 0.09, 39.45], [-4.61, 4.18, 39.6], [-3.46, 3.35, 37.52], [-3.46, 0.9, 37.56], [-2.3, 0.08, 35.56], [-4.61, 4.17, 35.57], [-3.46, 3.35, 33.58], [-3.45, 0.89, 33.57], [-2.3, 0.08, 31.6], [-4.6, 4.16, 31.58], [-3.46, 3.34, 29.69], [-3.44, 0.9, 29.43], [-6.91, 3.36, 39.45], [-9.22, 2.54, 39.6], [-8.07, 1.72, 37.52], [-8.07, 4.17, 37.56], [-6.91, 3.35, 35.56], [-9.22, 2.54, 35.57], [-8.07, 1.72, 33.58], [-8.07, 4.17, 33.57], [-6.91, 3.35, 31.61], [-9.22, 2.54, 31.57], [-8.07, 1.72, 29.66], [-8.06, 4.17, 29.54], [-9.22, 0.09, 39.45], [-11.52, 4.18, 39.6], [-10.37, 3.35, 37.52], [-10.37, 0.9, 37.56], [-9.22, 0.08, 35.56], [-11.53, 4.17, 35.57], [-10.37, 3.35, 33.58], [-10.37, 0.9, 33.57], [-9.22, 0.08, 31.61], [-11.53, 4.18, 31.57], [-10.37, 3.35, 29.65], [-10.38, 0.9, 29.54]], "largest_force_eV_per_A": 0.031}, "run_times": ["structure search with the learned potential PET-MAD and D3 (207 atoms): 310 s on 16 vCPUs (AMD EPYC).", "r²SCAN+rVV10 potentials and edges of a bulk crystal in our DFT code (9 atoms): 6 s on 16 vCPUs (AMD EPYC).", "HSE06 band edges of a bulk crystal in our DFT code (9 atoms): 6 s on 16 vCPUs (AMD EPYC).", "r²SCAN+rVV10 relaxation of a slab in our DFT code, 3 runs (72 to 207 atoms): 58 to 1,531 s each on 16 vCPUs (AMD EPYC).", "r²SCAN+rVV10 single point of a slab in our DFT code, 3 runs (72 to 207 atoms): 85 to 402 s each on 16 vCPUs (AMD EPYC)."]}